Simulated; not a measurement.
{"material": "P-3m1 HfS₂(0001) on P-4m2 InGaP₂(100) [zincblende (110)]", "family": "junctions of semiconductors and insulators", "design": {"substrate": "InGaP2", "film": "HfS2", "fit": 1}, "method": "One abrupt interface between two stoichiometric slabs in vacuum, at 0 K, with the film strained to the substrate. Indices are on the axes of each space group's standard setting. Each crystal was relaxed beforehand in r²SCAN+rVV10 in VASP. The learned potential PET-MAD ranked its faces and endings, and with D3 chose the arrangement, and but for magnetic metals and some other magnets set the film's thinning and inner displacements and each slab's far face, which DFT holds as they are. r²SCAN+rVV10 in our DFT code (PAW, 480 eV, dipole correction) relaxed up to 6 Å on each side of the interface, and the same atoms of each slab alone, for up to three pairs of endings. The values are those of the pair with the highest work of separation less the cost of its two cuts, which is the potential's less what the bare slabs gain in DFT. Band edges are those of the unstrained bulk crystals in HSE06, plus any spin–orbit shift from r²SCAN in VASP, lined up by the atoms' potentials in each slab's middle, and followed to the interface along any field there.", "check_against_measurements": {"summary": "The valence offsets were compared with published measurements on 103 pairs, whatever face was measured, and the conduction offsets on 40, many of them derived from measured gaps. They were 0.91 and 0.93 eV off (root mean square). Half of the valence offsets were within 0.38 eV, but 19 missed by over 1 eV, and the worst by 3.9 eV. Sorted afterwards, those with a face that is said to be made neutral by a partly filled plane, or with a warning of a field, did no better than predicting no change, and those with a gap of over 6 eV were about 1.2 eV off. The work and the dipole are unchecked. About a fifth of the library was added after this comparison: most of its magnets, ordered alloys and semimetals, every crystal of over 24 atoms, and those with Pr, Nd or a noble gas.", "properties": {"valence offset": {"bar": "missed, with a mean error in a change of 0.92 eV, against a bar of 0.35 and 1.76 for predicting no change", "least_change_taken_as_resolved": "0.95 eV"}, "conduction offset": {"bar": "missed, with a mean error in a change of 0.70 eV, against a bar of 0.35 and 1.42 for predicting no change", "least_change_taken_as_resolved": "0.95 eV"}}}, "warnings": ["Under this face, InGaP₂'s ordered cell has planes with unlike shares of In and Ga, where a random alloy's are alike. So its bare levels and the values belong to this ordering and ending, and needn't be the alloy's.", "InGaP₂ is a small ordered cell, which stands for a crystal whose mixed atoms are usually disordered. Its gap and band edges may differ from a random one's by a few tenths of an eV.", "Nothing tests how far the two crystals would react in time, or whether this interface could be grown. Other faces, endings or oxygen contents can give very different values."], "substrate": {"formula": "InGaP2", "space_group": "P-4m2", "lattice_lengths_A": [3.985, 3.985, 5.709], "face": "(100)", "cells_in_the_ending": 1, "outer_planes_before_relaxing": "InP, GaP at 2.0 Å", "on_the_relaxed_bare_face": "each element's outermost atom lies at a depth of 0.0 Å for P, 0.6 Å for In and 2.1 Å for Ga", "hse06_gap_eV": 1.78, "r2scan_rvv10_gap_without_spin_orbit_coupling_eV": 1.39, "spin_orbit_coupling_included": true, "bare_ionisation_energy_eV": 5.42, "bare_electron_affinity_eV": 3.64}, "film": {"formula": "HfS2", "space_group": "P-3m1", "lattice_lengths_A": [3.63, 3.63, 5.885], "face": "(0001)", "cells_in_the_ending": 1, "outer_planes_before_relaxing": "S, Hf at 1.4 Å, S at 2.9 Å", "on_the_relaxed_bare_face": "each element's outermost atom lies at a depth of 0.0 Å for S and 1.4 Å for Hf", "note": "The lattice lengths are the unstrained crystal's, and the bare levels the strained film's.", "hse06_gap_eV": 1.85, "r2scan_rvv10_gap_without_spin_orbit_coupling_eV": 1.33, "spin_orbit_coupling_included": true, "bare_ionisation_energy_eV": 6.82, "bare_electron_affinity_eV": 4.98}, "fit": "10 cells of HfS₂(0001) on 5 of InGaP₂(100), with [14-50] along [02-1], in 113.7 Å² and 240 atoms; the film is strained by +3.9% and −4.1% in the plane and +0.5% along its normal", "values": {"valence_offset_eV": -1.29, "conduction_offset_eV": -1.22, "work_of_separation_J_per_m2": 0.25, "shortest_distance_across_A": 3.14, "interface_dipole_eV": 0.12, "alignment": "staggered (type II), with the lower conduction edge in HfS₂ and the higher valence edge in InGaP₂"}, "standard_errors": {}, "definitions": {"valence_offset_eV": "The film's valence edge less the substrate's.", "conduction_offset_eV": "The film's conduction edge less the substrate's.", "work_of_separation_J_per_m2": "The energy to part the interface into two relaxed slabs, with the film still strained.", "shortest_distance_across_A": "The shortest distance between an atom of the substrate and one of the film.", "interface_dipole_eV": "How far joining raises the film's levels against the substrate's, from where a common vacuum level puts them."}, "search": ["the learned potential PET-MAD, with D3's dispersion, relaxed 32 placings of 2 pairs of endings, and has a work of separation of 0.31 J/m² for this one", "InGaP₂ ends, before relaxing and in one cell of its face, in InP, GaP at 2.0 Å", "HfS₂ ends, before relaxing and in one cell of its face, in S, Hf at 1.4 Å, S at 2.9 Å", "InGaP₂'s indices are on its ordered cell's axes, and its (100) is the (110) face of its parent zincblende"], "other_endings": ["in the same DFT with InGaP₂ ending in GaP, InP at 2.0 Å, which ranks 0.04 J/m² behind: valence offset −0.95 eV, conduction offset −0.89 eV, dipole +0.11 eV and work of separation 0.21 J/m², with a bare ionisation energy of 5.76 eV for InGaP₂ and S–P nearest across (its joined cell's furthest atom, of Ga, moved 0.58 Å)"], "bonding": "shortest distance across 3.14 Å (S–P, the film's atom first); contacts within 1.17 times their covalent radii and 0.7 Å of both atoms' shortest: none", "structure": {"cell_A": [[-7.969, 5.709, 0.0], [-3.985, -11.418, 0.0], [0.0, 0.0, 60.48]], "symbols": "Ga P In P Ga P In P Ga P In P Ga P In P Ga P In P Ga P In P Ga P In P Ga P In P Ga P In P Ga P In P Ga P In P Ga P In P Ga P In P Ga P In P Ga P In P Ga P In P Ga P In P Ga P In P Ga P In P Ga P In P Ga P In P Ga P In P Ga P In P Ga P In P Ga P In P Ga P In P Ga P In P Ga P In P Ga P In P Ga P In P S Hf S S Hf S S Hf S S Hf S S Hf S S Hf S S Hf S S Hf S S Hf S S Hf S S Hf S S Hf S S Hf S S Hf S S Hf S S Hf S S Hf S S Hf S S Hf S S Hf S S Hf S S Hf S S Hf S S Hf S S Hf S S Hf S S Hf S S Hf S S Hf S S Hf S S Hf S S Hf S S Hf S S Hf S S Hf S S Hf S S Hf S S Hf S S Hf S S Hf S", "substrate_atoms": 120, "positions_from_the_learned_potential_A": [[-5.98, -3.21, 8.04], [-7.97, -4.26, 7.35], [-7.97, -5.69, 9.49], [-5.98, -1.53, 9.66], [-5.97, -2.87, 11.64], [-7.97, -4.19, 11.57], [-7.97, -5.71, 13.59], [-5.98, -1.55, 13.59], [-5.98, -2.85, 15.59], [-7.97, -4.16, 15.59], [-7.97, -5.71, 17.58], [-5.98, -1.55, 17.58], [-5.98, -2.85, 19.57], [-7.97, -4.16, 19.57], [-7.97, -5.71, 21.56], [-5.98, -1.55, 21.56], [-5.98, -2.85, 23.56], [-7.97, -4.16, 23.56], [-7.97, -5.7, 25.55], [-5.98, -1.55, 25.52], [-5.97, -2.82, 27.55], [-7.97, -4.14, 27.57], [-7.99, -6.06, 29.18], [-5.98, -1.74, 29.65], [-5.98, 2.5, 8.04], [-7.97, 1.45, 7.35], [-7.97, 0.02, 9.49], [-5.98, 4.18, 9.66], [-5.97, 2.84, 11.64], [-7.97, 1.52, 11.57], [-7.97, -0.0, 13.59], [-5.98, 4.16, 13.59], [-5.98, 2.85, 15.59], [-7.97, 1.55, 15.59], [-7.97, -0.0, 17.58], [-5.98, 4.16, 17.58], [-5.98, 2.85, 19.57], [-7.97, 1.55, 19.57], [-7.97, -0.0, 21.56], [-5.98, 4.16, 21.56], [-5.98, 2.85, 23.56], [-7.97, 1.55, 23.56], [-7.98, -0.0, 25.54], [-5.98, 4.15, 25.53], [-5.99, 2.87, 27.56], [-7.98, 1.55, 27.56], [-7.97, -0.35, 29.2], [-5.97, 3.95, 29.64], [-2.0, -3.21, 8.04], [-3.99, -4.26, 7.35], [-3.98, -5.69, 9.49], [-1.99, -1.53, 9.66], [-1.99, -2.87, 11.64], [-3.98, -4.19, 11.57], [-3.98, -5.71, 13.59], [-1.99, -1.55, 13.59], [-1.99, -2.85, 15.59], [-3.98, -4.16, 15.59], [-3.98, -5.71, 17.58], [-1.99, -1.55, 17.58], [-1.99, -2.85, 19.57], [-3.98, -4.16, 19.57], [-3.98, -5.71, 21.56], [-1.99, -1.55, 21.56], [-1.99, -2.85, 23.56], [-3.98, -4.16, 23.56], [-3.99, -5.71, 25.54], [-1.99, -1.55, 25.52], [-1.99, -2.82, 27.55], [-3.98, -4.14, 27.55], [-4.0, -6.04, 29.17], [-2.0, -1.75, 29.64], [-5.98, -8.92, 8.04], [-3.99, 1.45, 7.35], [-3.98, 0.02, 9.49], [-5.98, -7.24, 9.66], [-5.97, -8.58, 11.64], [-3.98, 1.52, 11.57], [-3.98, -0.0, 13.59], [-5.98, -7.26, 13.59], [-5.98, -8.56, 15.59], [-3.98, 1.55, 15.59], [-3.98, -0.0, 17.58], [-5.98, -7.26, 17.58], [-5.98, -8.56, 19.57], [-3.98, 1.55, 19.57], [-3.98, -0.0, 21.56], [-5.98, -7.26, 21.56], [-5.98, -8.56, 23.56], [-3.98, 1.55, 23.56], [-3.98, 0.01, 25.56], [-5.98, -7.28, 25.54], [-5.98, -8.56, 27.58], [-3.99, 1.54, 27.59], [-3.98, -0.31, 29.29], [-5.99, -7.42, 29.65], [-9.97, -3.21, 8.04], [-3.99, -9.97, 7.35], [-3.98, -11.4, 9.49], [-9.96, -1.53, 9.66], [-9.96, -2.87, 11.64], [-3.98, -9.9, 11.57], [0.0, 0.0, 13.59], [-9.96, -1.55, 13.59], [-9.96, -2.85, 15.59], [-3.98, -9.87, 15.59], [0.0, 0.0, 17.58], [-9.96, -1.55, 17.58], [-9.96, -2.85, 19.57], [-3.98, -9.87, 19.57], [0.0, 0.0, 21.56], [-9.96, -1.55, 21.56], [-9.96, -2.85, 23.56], [-3.98, -9.87, 23.56], [-3.98, -11.4, 25.58], [-9.97, -1.58, 25.54], [-9.98, -2.84, 27.59], [-3.99, -9.89, 27.63], [-7.97, 5.36, 29.33], [-9.98, -1.71, 29.66], [-5.31, -9.63, 53.13], [-6.8, -8.14, 51.69], [-3.5, 1.34, 50.26], [-5.4, -9.76, 47.26], [-6.87, -8.27, 45.82], [-3.58, 1.21, 44.38], [-5.4, -9.76, 41.34], [-6.87, -8.27, 39.9], [-3.58, 1.21, 38.46], [-5.48, -9.9, 35.41], [-6.94, -8.41, 33.98], [-3.68, 1.07, 32.49], [-9.7, -5.06, 53.13], [-11.18, -3.58, 51.69], [-11.87, -5.51, 50.26], [-9.78, -5.2, 47.26], [-3.29, -9.41, 45.82], [-3.98, -11.35, 44.38], [-9.78, -5.2, 41.34], [-3.29, -9.41, 39.9], [-3.98, -11.35, 38.46], [-9.87, -5.35, 35.44], [-3.35, -9.54, 34.02], [-0.06, -0.03, 32.5], [-8.5, 4.07, 53.13], [-2.02, -0.15, 51.69], [-2.7, -2.08, 50.26], [-8.58, 3.94, 47.26], [-2.09, -0.28, 45.82], [-2.78, -2.21, 44.38], [-8.58, 3.94, 41.34], [-2.09, -0.28, 39.9], [-2.78, -2.21, 38.46], [-0.67, -1.85, 35.41], [-2.2, -0.41, 33.98], [-2.9, -2.37, 32.64], [-3.32, -3.92, 53.13], [-4.8, -2.43, 51.69], [-5.49, -4.37, 50.26], [-3.4, -4.05, 47.26], [-4.88, -2.56, 45.82], [-5.57, -4.5, 44.38], [-3.4, -4.05, 41.34], [-4.88, -2.56, 39.9], [-5.57, -4.5, 38.46], [-3.48, -4.19, 35.52], [-4.97, -2.7, 34.11], [-5.63, -4.62, 32.6], [-6.11, -6.21, 53.13], [-7.59, -4.72, 51.69], [-8.28, -6.65, 50.26], [-6.19, -6.34, 47.26], [-7.67, -4.85, 45.82], [-8.36, -6.78, 44.38], [-6.19, -6.34, 41.34], [-7.67, -4.85, 39.9], [-8.36, -6.78, 38.46], [-6.28, -6.5, 35.46], [-7.75, -4.97, 34.06], [-8.41, -6.88, 32.57], [-4.92, 2.93, 53.13], [-6.4, 4.42, 51.69], [-7.09, 2.49, 50.26], [-5.0, 2.8, 47.26], [-6.48, 4.29, 45.82], [-7.17, 2.35, 44.38], [-5.0, 2.8, 41.34], [-6.48, 4.29, 39.9], [-7.17, 2.35, 38.46], [-5.06, 2.69, 35.4], [-6.55, 4.15, 33.96], [-7.28, 2.2, 32.56], [-7.71, 0.64, 53.13], [-9.19, 2.13, 51.69], [-9.88, 0.2, 50.26], [-7.79, 0.51, 47.26], [-1.3, -3.7, 45.82], [-1.99, -5.64, 44.38], [-7.79, 0.51, 41.34], [-1.3, -3.7, 39.9], [-1.99, -5.64, 38.46], [-7.85, 0.42, 35.5], [-1.39, -3.83, 34.07], [-2.06, -5.77, 32.64], [-10.49, -1.64, 53.13], [-4.01, -5.86, 51.69], [-4.7, -7.79, 50.26], [-10.58, -1.77, 47.26], [-4.09, -5.99, 45.82], [-4.78, -7.92, 44.38], [-10.58, -1.77, 41.34], [-4.09, -5.99, 39.9], [-4.78, -7.92, 38.46], [-2.7, -7.63, 35.5], [-4.17, -6.12, 34.08], [-4.81, -8.03, 32.6], [-4.12, -0.5, 53.13], [-5.6, 0.99, 51.69], [-6.29, -0.94, 50.26], [-4.2, -0.63, 47.26], [-5.68, 0.86, 45.82], [-6.37, -1.07, 44.38], [-4.2, -0.63, 41.34], [-5.68, 0.86, 39.9], [-6.37, -1.07, 38.46], [-4.26, -0.71, 35.46], [-5.78, 0.74, 34.03], [-6.48, -1.22, 32.67], [-6.91, -2.78, 53.13], [-8.39, -1.29, 51.69], [-9.08, -3.22, 50.26], [-6.99, -2.91, 47.26], [-8.47, -1.42, 45.82], [-9.16, -3.36, 44.38], [-6.99, -2.91, 41.34], [-8.47, -1.42, 39.9], [-9.16, -3.36, 38.46], [-7.07, -3.06, 35.52], [-8.56, -1.55, 34.12], [-9.2, -3.47, 32.62]], "relaxed_positions_A": [[-5.98, -3.21, 8.04], [-7.97, -4.26, 7.35], [-7.97, -5.69, 9.49], [-5.98, -1.53, 9.66], [-5.97, -2.87, 11.64], [-7.97, -4.19, 11.57], [-7.97, -5.71, 13.59], [-5.98, -1.55, 13.59], [-5.98, -2.85, 15.59], [-7.97, -4.16, 15.59], [-7.97, -5.71, 17.58], [-5.98, -1.55, 17.58], [-5.98, -2.85, 19.57], [-7.97, -4.16, 19.57], [-7.97, -5.71, 21.56], [-5.98, -1.55, 21.56], [-5.98, -2.85, 23.56], [-7.97, -4.16, 23.56], [-7.97, -5.71, 25.54], [-5.98, -1.55, 25.53], [-5.97, -2.83, 27.54], [-7.98, -4.13, 27.56], [-7.99, -6.05, 29.15], [-5.98, -1.75, 29.64], [-5.98, 2.5, 8.04], [-7.97, 1.45, 7.35], [-7.97, 0.02, 9.49], [-5.98, 4.18, 9.66], [-5.97, 2.84, 11.64], [-7.97, 1.52, 11.57], [-7.97, 0.0, 13.59], [-5.98, 4.16, 13.59], [-5.98, 2.85, 15.59], [-7.97, 1.55, 15.59], [-7.97, 0.0, 17.58], [-5.98, 4.16, 17.58], [-5.98, 2.85, 19.57], [-7.97, 1.55, 19.57], [-7.97, 0.0, 21.56], [-5.98, 4.16, 21.56], [-5.98, 2.85, 23.56], [-7.97, 1.55, 23.56], [-7.98, -0.0, 25.54], [-5.98, 4.15, 25.54], [-5.98, 2.87, 27.56], [-7.98, 1.56, 27.56], [-7.98, -0.35, 29.17], [-5.97, 3.95, 29.65], [-2.0, -3.21, 8.04], [-3.99, -4.26, 7.35], [-3.98, -5.69, 9.49], [-1.99, -1.53, 9.66], [-1.99, -2.87, 11.64], [-3.98, -4.19, 11.57], [-3.98, -5.71, 13.59], [-1.99, -1.55, 13.59], [-1.99, -2.85, 15.59], [-3.98, -4.16, 15.59], [-3.98, -5.71, 17.58], [-1.99, -1.55, 17.58], [-1.99, -2.85, 19.57], [-3.98, -4.16, 19.57], [-3.98, -5.71, 21.56], [-1.99, -1.55, 21.56], [-1.99, -2.85, 23.56], [-3.98, -4.16, 23.56], [-3.99, -5.71, 25.54], [-1.99, -1.55, 25.53], [-1.99, -2.83, 27.55], [-3.99, -4.14, 27.55], [-4.0, -6.04, 29.16], [-1.99, -1.75, 29.64], [-5.98, -8.92, 8.04], [-3.99, 1.45, 7.35], [-3.98, 0.02, 9.49], [-5.98, -7.24, 9.66], [-5.97, -8.58, 11.64], [-3.98, 1.52, 11.57], [-3.98, 0.0, 13.59], [-5.98, -7.26, 13.59], [-5.98, -8.56, 15.59], [-3.98, 1.55, 15.59], [-3.98, 0.0, 17.58], [-5.98, -7.26, 17.58], [-5.98, -8.56, 19.57], [-3.98, 1.55, 19.57], [-3.98, 0.0, 21.56], [-5.98, -7.26, 21.56], [-5.98, -8.56, 23.56], [-3.98, 1.55, 23.56], [-3.98, 0.0, 25.55], [-5.98, -7.27, 25.54], [-5.98, -8.55, 27.57], [-3.99, 1.55, 27.57], [-3.98, -0.33, 29.23], [-5.99, -7.43, 29.64], [-9.97, -3.21, 8.04], [-3.99, -9.97, 7.35], [-3.98, -11.4, 9.49], [-9.96, -1.53, 9.66], [-9.96, -2.87, 11.64], [-3.98, -9.9, 11.57], [0.0, 0.0, 13.59], [-9.96, -1.55, 13.59], [-9.96, -2.85, 15.59], [-3.98, -9.87, 15.59], [0.0, 0.0, 17.58], [-9.96, -1.55, 17.58], [-9.96, -2.85, 19.57], [-3.98, -9.87, 19.57], [0.0, 0.0, 21.56], [-9.96, -1.55, 21.56], [-9.96, -2.85, 23.56], [-3.98, -9.87, 23.56], [-3.98, -11.41, 25.56], [-9.97, -1.57, 25.54], [-9.98, -2.83, 27.58], [-3.99, -9.87, 27.6], [-7.96, 5.36, 29.25], [-9.98, -1.73, 29.66], [-5.31, -9.63, 53.17], [-6.79, -8.14, 51.73], [-3.5, 1.35, 50.3], [-5.39, -9.76, 47.3], [-6.87, -8.27, 45.86], [-3.57, 1.22, 44.42], [-5.39, -9.76, 41.38], [-6.87, -8.27, 39.94], [-3.57, 1.22, 38.51], [-5.48, -9.9, 35.47], [-6.94, -8.4, 34.02], [-3.67, 1.08, 32.56], [-9.69, -5.06, 53.17], [-11.17, -3.57, 51.73], [-11.86, -5.5, 50.3], [-9.77, -5.19, 47.3], [-3.28, -9.41, 45.86], [-3.97, -11.34, 44.42], [-9.77, -5.19, 41.38], [-3.28, -9.41, 39.94], [-3.97, -11.34, 38.51], [-9.87, -5.35, 35.48], [-3.36, -9.53, 34.05], [-0.07, -0.04, 32.56], [-8.5, 4.07, 53.17], [-2.01, -0.15, 51.73], [-2.7, -2.08, 50.3], [-8.58, 3.94, 47.3], [-2.09, -0.27, 45.86], [-2.78, -2.21, 44.42], [-8.58, 3.94, 41.38], [-2.09, -0.27, 39.94], [-2.78, -2.21, 38.51], [-0.67, -1.86, 35.47], [-2.19, -0.41, 34.04], [-2.88, -2.37, 32.67], [-3.32, -3.92, 53.17], [-4.8, -2.43, 51.73], [-5.49, -4.36, 50.3], [-3.4, -4.05, 47.3], [-4.88, -2.56, 45.86], [-5.57, -4.49, 44.42], [-3.4, -4.05, 41.38], [-4.88, -2.56, 39.94], [-5.57, -4.49, 38.51], [-3.48, -4.19, 35.55], [-4.96, -2.69, 34.12], [-5.63, -4.62, 32.64], [-6.1, -6.2, 53.17], [-7.59, -4.71, 51.73], [-8.28, -6.64, 50.3], [-6.19, -6.33, 47.3], [-7.67, -4.84, 45.86], [-8.36, -6.78, 44.42], [-6.19, -6.33, 41.38], [-7.67, -4.84, 39.94], [-8.36, -6.78, 38.51], [-6.28, -6.49, 35.5], [-7.75, -4.97, 34.08], [-8.42, -6.89, 32.6], [-4.91, 2.93, 53.17], [-6.39, 4.42, 51.73], [-7.08, 2.49, 50.3], [-4.99, 2.8, 47.3], [-6.47, 4.29, 45.86], [-7.16, 2.36, 44.42], [-4.99, 2.8, 41.38], [-6.47, 4.29, 39.94], [-7.16, 2.36, 38.51], [-5.07, 2.68, 35.46], [-6.55, 4.16, 34.01], [-7.27, 2.21, 32.6], [-7.7, 0.65, 53.17], [-9.18, 2.14, 51.73], [-9.87, 0.21, 50.3], [-7.78, 0.52, 47.3], [-1.29, -3.7, 45.86], [-1.98, -5.63, 44.42], [-7.78, 0.52, 41.38], [-1.29, -3.7, 39.94], [-1.98, -5.63, 38.51], [-7.86, 0.41, 35.54], [-1.39, -3.83, 34.1], [-2.06, -5.77, 32.67], [-10.49, -1.63, 53.17], [-4.0, -5.86, 51.73], [-4.69, -7.79, 50.3], [-10.57, -1.77, 47.3], [-4.08, -5.98, 45.86], [-4.77, -7.92, 44.42], [-10.57, -1.77, 41.38], [-4.08, -5.98, 39.94], [-4.77, -7.92, 38.51], [-2.69, -7.63, 35.53], [-4.17, -6.12, 34.1], [-4.82, -8.03, 32.63], [-4.11, -0.49, 53.17], [-5.6, 1.0, 51.73], [-6.28, -0.94, 50.3], [-4.19, -0.62, 47.3], [-5.67, 0.87, 45.86], [-6.36, -1.07, 44.42], [-4.19, -0.62, 41.38], [-5.67, 0.87, 39.94], [-6.36, -1.07, 38.51], [-4.27, -0.72, 35.5], [-5.78, 0.74, 34.05], [-6.47, -1.22, 32.7], [-6.9, -2.78, 53.17], [-8.38, -1.29, 51.73], [-9.07, -3.22, 50.3], [-6.98, -2.91, 47.3], [-8.46, -1.42, 45.86], [-9.15, -3.35, 44.42], [-6.98, -2.91, 41.38], [-8.46, -1.42, 39.94], [-9.15, -3.35, 38.51], [-7.07, -3.06, 35.55], [-8.55, -1.55, 34.13], [-9.21, -3.47, 32.64]], "largest_force_eV_per_A": 0.028}, "run_times": ["structure search with the learned potential PET-MAD and D3 (240 atoms): 615 s on 16 vCPUs (AMD EPYC).", "r²SCAN+rVV10 potentials and edges of a bulk crystal in our DFT code, 2 runs (3 to 4 atoms): 5 s each on 16 vCPUs (AMD EPYC).", "HSE06 band edges of a bulk crystal in our DFT code, 2 runs (3 to 4 atoms): 8 s each on 16 vCPUs (AMD EPYC).", "r²SCAN+rVV10 relaxation of a slab in our DFT code, 5 runs (120 to 240 atoms): 86 to 830 s each on 16 vCPUs (AMD EPYC).", "r²SCAN+rVV10 single point of a slab in our DFT code, 5 runs (120 to 240 atoms): 62 to 392 s each on 16 vCPUs (AMD EPYC, Intel Xeon)."]}